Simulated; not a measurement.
{"formula": "La2MnNi9", "space_group": "P4/mmm", "property": "Bader charges", "method": {"name": "r²SCAN, with Bader's analysis of the density", "program": "our DFT code", "known_error": "In our tests on over 100 crystals, our DFT code's and VASP's mean charges of an element differed by 0.01 e in the median, and by about 0.3 e at most, in perchlorates, where our DFT code's match a calculation with all the electrons."}, "notes": ["Sites are numbered by element in the order of the structure's list, and are given only where an element's atoms differ by 0.05 e or more.", "A Bader charge is not an oxidation state: in a salt it's usually smaller, and in an alloy it also counts how the atoms share the space.", "Our own script averages the atoms' charges, and gives any maximum of the density on a bond between two like atoms of a non-metal or metalloid to those atoms.", "Electrons between the atoms, as in an electride, count as an atom's unless the density has a maximum there.", "The remaining notes are on the crystal's structure and ground state.", "r²SCAN can give a metal moments that are too large, or that the real one lacks, and can choose the wrong order."], "caution": "The crystal's structure or ground state is in some doubt; see the notes after the results.", "structure": {"cell": {"a": 3.844, "c": 11.237}, "sites": [["La", "2g", 0, 0, 0.3224], ["Mn", "1a", 0, 0, 0], ["Ni", "1c", 0.5, 0.5, 0], ["Ni", "2e", 0, 0.5, 0.5], ["Ni", "2h", 0.5, 0.5, 0.3216], ["Ni", "4i", 0, 0.5, 0.1391]], "relaxed_in": "r²SCAN", "starting_structure": "a guess, made by putting other elements into a known structure and scaling its cell"}, "values": {"mean_charges_e": {"La": 1.07, "Mn": 0.66, "Ni": -0.31}, "charges_of_unlike_sites_e": {"Ni1": -0.1, "Ni2": -0.35, "Ni3": -0.39, "Ni4": -0.3}, "mean_basin_volumes_Å3": {"La": 17.8, "Mn": 10.6, "Ni": 13.3}}, "ground_state": {"method": "r²SCAN", "program": "our DFT code", "energy_above_hull_meV_per_atom": 251, "magnetic_order": "ferromagnetic", "kind_of_order_is_decided_in_this_method": false}, "notes_on_the_results": {"notes": ["The remaining notes are on the crystal's structure and ground state.", "Another structure of this formula, one built by analogy with a form of La₂Ni₉Al, in space group Cmmm, lies 238 meV per atom below the crystal.", "The magnetic order is undecided, since the lowest states are too close to rank with confidence."]}, "run_times": {"this_property": ["Our DFT code, r²SCAN single point with Bader charges (12 atoms, 648 k-points, spin-polarised): 47 s on 16 vCPUs (Intel Xeon)."]}}